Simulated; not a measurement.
{"series": "Diffusion of W along the Σ9 (114)[1-10] symmetric tilt boundary of metals", "what_changes": "the host", "about": "These values are gathered from the members' own records, and the series may have further members that aren't given here. A pair of members is compared in the methods that have both. The methods disagree on it if two put it in opposite orders, each by more than any stated margin, and it's otherwise too close to tell if one is within that margin. Signs are counted likewise. A percentage is null where the mean size is within the margin. Agreement between methods doesn't show that they're right.", "quantities": [{"quantity": "activation energy in the easiest direction, in eV", "methods_and_checks": ["r²SCAN forms and saddles in the DFT code, from a learned potential's search, with the other methods as single points on those structures, scaled to their own lattices. They're at 0 K, with one defect in a small periodic cell. Each activation energy counts from the lowest state in its own cell, so a boundary that binds the mover can have a higher one than the crystal and still carry more. H, B, C, N and O were made to travel only as interstitials. This sort missed its lab check, of activation energies in metals. Differences between guests in one metal were off by 0.41 eV, or 148% of their measured size. Differences between metals' self-diffusion were off by 0.50 eV, or 54% of their measured size. Most guests' measurements are of the triple product, which includes segregation, and were compared with the route's top over the guest in the perfect crystal. The median of three of our higher-energy boundaries stood for a polycrystal. Each was taken in its easiest direction, though a real polycrystal needs the harder ones too."], "members": [{"member": "Mo (bcc)", "r²SCAN": 2.61, "PBEsol": 2.58, "RPBE": 2.47}, {"member": "Rh (fcc)", "r²SCAN": 2.81, "PBEsol": 3.12, "RPBE": 2.59}, {"member": "Ir (fcc)", "r²SCAN": 2.82, "PBEsol": 3.22, "RPBE": 2.71}], "agreement": {"margin": 0.05, "all methods": {"on_each_member's_sign": {"agree": 3, "disagree": 0}, "on_each_pair's_order": {"agree": 2, "disagree": 0, "too_close_to_tell": 1}}, "PBEsol against r²SCAN": {"on_each_member's_sign": {"agree": 3, "disagree": 0}, "on_each_pair's_order": {"agree": 2, "disagree": 0, "too_close_to_tell": 1}, "mean_difference": 0.227, "mean_absolute_difference_as_percent_of_the_mean_size": 9.0, "mean_absolute_difference_in_changes_between_members_as_percent_of_their_mean_size": 204.8}, "RPBE against r²SCAN": {"on_each_member's_sign": {"agree": 3, "disagree": 0}, "on_each_pair's_order": {"agree": 2, "disagree": 0, "too_close_to_tell": 1}, "mean_difference": -0.157, "mean_absolute_difference_as_percent_of_the_mean_size": 5.7, "mean_absolute_difference_in_changes_between_members_as_percent_of_their_mean_size": 52.4}}}, {"quantity": "segregation energy of the lowest state, in eV (negative where it's bound)", "methods_and_checks": ["r²SCAN forms and saddles in the DFT code, from a learned potential's search, with the other methods as single points on those structures, scaled to their own lattices. They're at 0 K, with one defect in a small periodic cell. Each activation energy counts from the lowest state in its own cell, so a boundary that binds the mover can have a higher one than the crystal and still carry more. H, B, C, N and O were made to travel only as interstitials. This sort missed its lab check, of activation energies in metals. Differences between guests in one metal were off by 0.41 eV, or 148% of their measured size. Differences between metals' self-diffusion were off by 0.50 eV, or 54% of their measured size. Most guests' measurements are of the triple product, which includes segregation, and were compared with the route's top over the guest in the perfect crystal. The median of three of our higher-energy boundaries stood for a polycrystal. Each was taken in its easiest direction, though a real polycrystal needs the harder ones too."], "members": [{"member": "Mo (bcc)", "r²SCAN": 0.0, "PBEsol": 0.0, "RPBE": 0.0}, {"member": "Rh (fcc)", "r²SCAN": -0.18, "PBEsol": -0.19, "RPBE": -0.14}, {"member": "Ir (fcc)", "r²SCAN": -0.35, "PBEsol": -0.45, "RPBE": -0.34}], "agreement": {"margin": 0.05, "all methods": {"on_each_member's_sign": {"agree": 2, "disagree": 0, "too_close_to_tell": 1}, "on_each_pair's_order": {"agree": 3, "disagree": 0}}, "PBEsol against r²SCAN": {"on_each_member's_sign": {"agree": 2, "disagree": 0, "too_close_to_tell": 1}, "on_each_pair's_order": {"agree": 3, "disagree": 0}, "mean_difference": -0.0367, "mean_absolute_difference_as_percent_of_the_mean_size": 20.8, "mean_absolute_difference_in_changes_between_members_as_percent_of_their_mean_size": 28.6}, "RPBE against r²SCAN": {"on_each_member's_sign": {"agree": 2, "disagree": 0, "too_close_to_tell": 1}, "on_each_pair's_order": {"agree": 3, "disagree": 0}, "mean_difference": 0.0167, "mean_absolute_difference_as_percent_of_the_mean_size": 9.4, "mean_absolute_difference_in_changes_between_members_as_percent_of_their_mean_size": 11.4}}}, {"quantity": "activation energy in the easiest direction less the perfect crystal's, in eV", "methods_and_checks": ["r²SCAN forms and saddles in the DFT code, from a learned potential's search, with the other methods as single points on those structures, scaled to their own lattices. They're at 0 K, with one defect in a small periodic cell. Each activation energy counts from the lowest state in its own cell, so a boundary that binds the mover can have a higher one than the crystal and still carry more. H, B, C, N and O were made to travel only as interstitials. This sort missed its lab check, of activation energies in metals. Differences between guests in one metal were off by 0.41 eV, or 148% of their measured size. Differences between metals' self-diffusion were off by 0.50 eV, or 54% of their measured size. Most guests' measurements are of the triple product, which includes segregation, and were compared with the route's top over the guest in the perfect crystal. The median of three of our higher-energy boundaries stood for a polycrystal. Each was taken in its easiest direction, though a real polycrystal needs the harder ones too."], "members": [{"member": "Mo (bcc)", "r²SCAN": -2.1, "PBEsol": -1.89, "RPBE": -1.74}, {"member": "Rh (fcc)", "r²SCAN": -1.36, "PBEsol": -1.31, "RPBE": -1.31}, {"member": "Ir (fcc)", "r²SCAN": -2.04, "PBEsol": -1.95, "RPBE": -1.87}], "agreement": {"margin": 0.05, "all methods": {"on_each_member's_sign": {"agree": 3, "disagree": 0}, "on_each_pair's_order": {"agree": 2, "disagree": 1}}, "PBEsol against r²SCAN": {"on_each_member's_sign": {"agree": 3, "disagree": 0}, "on_each_pair's_order": {"agree": 2, "disagree": 1}, "mean_difference": 0.117, "mean_absolute_difference_as_percent_of_the_mean_size": 6.4, "mean_absolute_difference_in_changes_between_members_as_percent_of_their_mean_size": 21.6}, "RPBE against r²SCAN": {"on_each_member's_sign": {"agree": 3, "disagree": 0}, "on_each_pair's_order": {"agree": 2, "disagree": 1}, "mean_difference": 0.193, "mean_absolute_difference_as_percent_of_the_mean_size": 10.5, "mean_absolute_difference_in_changes_between_members_as_percent_of_their_mean_size": 41.9}}}, {"quantity": "activation energy of that mover's dilute flux in the easiest direction less the perfect crystal's, in eV (with the segregation energy counted)", "methods_and_checks": ["r²SCAN forms and saddles in the DFT code, from a learned potential's search, with the other methods as single points on those structures, scaled to their own lattices. They're at 0 K, with one defect in a small periodic cell. Each activation energy counts from the lowest state in its own cell, so a boundary that binds the mover can have a higher one than the crystal and still carry more. H, B, C, N and O were made to travel only as interstitials. This sort missed its lab check, of activation energies in metals. Differences between guests in one metal were off by 0.41 eV, or 148% of their measured size. Differences between metals' self-diffusion were off by 0.50 eV, or 54% of their measured size. Most guests' measurements are of the triple product, which includes segregation, and were compared with the route's top over the guest in the perfect crystal. The median of three of our higher-energy boundaries stood for a polycrystal. Each was taken in its easiest direction, though a real polycrystal needs the harder ones too."], "members": [{"member": "Mo (bcc)", "r²SCAN": -2.1, "PBEsol": -1.9, "RPBE": -1.74}, {"member": "Rh (fcc)", "r²SCAN": -1.54, "PBEsol": -1.5, "RPBE": -1.45}, {"member": "Ir (fcc)", "r²SCAN": -2.39, "PBEsol": -2.4, "RPBE": -2.22}], "agreement": {"margin": 0.05, "all methods": {"on_each_member's_sign": {"agree": 3, "disagree": 0}, "on_each_pair's_order": {"agree": 3, "disagree": 0}}, "PBEsol against r²SCAN": {"on_each_member's_sign": {"agree": 3, "disagree": 0}, "on_each_pair's_order": {"agree": 3, "disagree": 0}, "mean_difference": 0.0767, "mean_absolute_difference_as_percent_of_the_mean_size": 4.1, "mean_absolute_difference_in_changes_between_members_as_percent_of_their_mean_size": 24.7}, "RPBE against r²SCAN": {"on_each_member's_sign": {"agree": 3, "disagree": 0}, "on_each_pair's_order": {"agree": 3, "disagree": 0}, "mean_difference": 0.207, "mean_absolute_difference_as_percent_of_the_mean_size": 10.3, "mean_absolute_difference_in_changes_between_members_as_percent_of_their_mean_size": 31.8}}}]}